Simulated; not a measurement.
{"material": "P-6m2 TaN(10-11) on Pnma CuSbS₂(001)", "family": "metals on semiconductors and insulators", "design": {"substrate": "CuSbS2", "film": "TaN P-6m2", "fit": 1}, "method": "One abrupt interface between two stoichiometric slabs in vacuum, at 0 K, with the film strained to the substrate. Each crystal was relaxed beforehand in r²SCAN+rVV10 in VASP. The learned potential PET-MAD ranked its faces and endings, and with D3 chose the arrangement, and but for a ferromagnet set the film's thinning and inner displacements and each slab's far face, which DFT holds as they are. r²SCAN+rVV10 in our DFT code (PAW, 480 eV, dipole correction) relaxed up to 6 Å on each side of the interface, and the same atoms of each slab alone, for up to three pairs of endings. The values are those of the pair with the highest work of separation less what its two cuts cost in the potential. Band edges are those of the unstrained bulk crystals in HSE06, plus any spin–orbit shift from r²SCAN in VASP, lined up by the atoms' potentials in each slab's middle, and followed to the interface along any field there.", "check_against_measurements": {"summary": "The barriers were compared with published measurements on 249 pairs, whatever face was measured and with a pair's two barriers related by its measured gap, and were 0.45 eV off for electrons and 0.53 for holes (root mean square), with the largest misses on wide gaps. Their differences between two substrates under one metal beat predicting none, though for electrons only narrowly without the gaps of over 5 eV, but those between two metals on one substrate didn't: they were 0.44 eV off against 0.38, though 70% of those measured at 0.2 eV or more had the right sign. The works were compared with those of 62 pairs, mostly from liquid drops on ceramics or glass and then raised by 28% (the median by which the solid metals' calculated surface energies exceed their liquids' measured surface tensions), and were 0.76 J/m² too high on average, most of all on nitrides, SiC and diamond, and their differences were worse than predicting none (1.04 against 0.54 J/m²). The dipole is unchecked. Where two metals' barriers were calculated to differ by 0.65 eV or more, the measured difference was typically a third of that, so a ranking of metals is the calculation's, and may not hold in real contacts. The 25 electron barriers that were calculated at 0.6 eV or less, with 1.5 eV or more for holes, were 0.5 eV too low on average. About a fifth of the library was added after this comparison: most of its magnets, ordered alloys and semimetals, every crystal of over 24 atoms, and those with Pr, Nd or a noble gas. Eleven electron barriers with those metals, seven of them Cr's, were then 0.77 eV off, or 0.43 without Cr on BN, which was 2.2 eV too low. Three more were stopped unfinished.", "properties": {"electron barrier": {"bar": "missed, with an error in a change of substrate of 0.63 eV, against a bar of 0.40 and 1.31 for predicting no change", "least_change_taken_as_resolved": "0.65 eV"}, "hole barrier": {"bar": "missed, with an error in a change of substrate of 0.80 eV, against a bar of 0.40 and 1.71 for predicting no change", "least_change_taken_as_resolved": "0.8 eV"}}, "failed": {"a barrier's change between two metals on one substrate": "an error of 0.44 eV, against a bar of 0.40 and 0.38 for predicting no change", "work of separation": "an error in a change of 1.04 J/m², against a bar of 0.45 and 0.54 for predicting no change"}}, "warnings": ["Nothing tests whether the two crystals would react, or whether this interface could be grown. Other faces, endings or oxygen contents can give very different values."], "caution": "Some of these results are doubtful; see the notes after them.", "substrate": {"formula": "CuSbS2", "space_group": "Pnma", "lattice_lengths_A": [6.042, 3.769, 14.415], "face": "(001)", "cells_in_the_ending": 1, "outer_planes_before_relaxing": "CuS, S at 1.2 Å, Sb at 1.7 Å", "hse06_gap_eV": 1.64, "spin_orbit_coupling_included": true, "bare_ionisation_energy_eV": 5.85, "bare_electron_affinity_eV": 4.21}, "film": {"formula": "TaN", "space_group": "P-6m2", "lattice_lengths_A": [2.931, 2.931, 2.881], "face": "(10-11)", "cells_in_the_ending": 1, "outer_planes_before_relaxing": "Ta, N at 0.3 Å, Ta at 1.9 Å, N at 2.2 Å", "bare_work_function_eV": 4.12}, "fit": "4 cells of TaN(10-11) on 2 of CuSbS₂(001), with [1-210] along [100], in 45.5 Å² and 120 atoms; the film is strained by +3.1% and −1.8% in the plane and +0.0% along its normal", "values": {"electron_barrier_eV": 0.96, "hole_barrier_eV": 0.68, "work_of_separation_J_per_m2": 3.39, "shortest_distance_across_A": 2.4, "interface_dipole_eV": -1.05}, "standard_errors": {}, "definitions": {"electron_barrier_eV": "The substrate's conduction edge less the Fermi level.", "hole_barrier_eV": "The Fermi level less the substrate's valence edge.", "work_of_separation_J_per_m2": "The energy to part the interface into two relaxed slabs, with the film still strained.", "shortest_distance_across_A": "The shortest distance between an atom of the substrate and one of the film.", "interface_dipole_eV": "How far joining raises the film's levels against the substrate's, from where a common vacuum level puts them."}, "search": ["the learned potential PET-MAD, with D3's dispersion, relaxed 32 placings of 2 pairs of endings, and has a work of separation of 2.69 J/m² for this one", "CuSbS₂ ends, before relaxing and in one cell of its face, in CuS, S at 1.2 Å, Sb at 1.7 Å", "TaN ends, before relaxing and in one cell of its face, in Ta, N at 0.3 Å, Ta at 1.9 Å, N at 2.2 Å"], "other_endings": ["in the same DFT with CuSbS₂ ending in Sb, S at 0.5 Å, CuS at 1.6 Å, which ranks 0.42 J/m² behind: electron barrier 0.63 eV, hole barrier 1.01 eV, dipole +0.03 eV and work of separation 2.97 J/m²"], "bonding": "shortest distance across 2.40 Å (Ta–S, the film's atom first); contacts within 1.17 times their covalent radii and 0.7 Å of both atoms' shortest: Ta–S 13.2 per nm² at 2.40–2.49 Å, Ta–Cu 2.2 per nm² at 3.10 Å", "structure": {"cell_A": [[0.0, 6.042, 0.0], [-7.538, 0.0, 0.0], [0.0, 0.0, 53.76]], "symbols": "S Cu S Sb Sb S Cu S S Cu S Sb Sb S Cu S S Cu S Sb Sb S Cu S S Cu S Sb Sb S Cu S S Cu S Sb Sb S Cu S S Cu S Sb Sb S Cu S S Cu S Sb Sb S Cu S S Cu S Sb Sb S Cu S N Ta N Ta N Ta N Ta N Ta N Ta N Ta N Ta N Ta N Ta N Ta N Ta N Ta N Ta N Ta N Ta N Ta N Ta N Ta N Ta N Ta N Ta N Ta N Ta N Ta N Ta N Ta N Ta", "substrate_atoms": 64, "positions_from_the_learned_potential_A": [[-2.83, 2.34, 6.55], [-2.82, 4.45, 7.22], [-0.94, 5.47, 7.64], [-0.94, 1.81, 8.19], [-2.83, 4.44, 10.17], [-2.83, 0.79, 10.63], [-0.94, 1.51, 11.7], [-0.94, 3.78, 11.79], [-0.94, 0.76, 13.85], [-0.94, 4.53, 13.94], [-2.83, 3.77, 15.02], [-2.83, 1.37, 15.51], [-0.94, 4.67, 17.34], [-0.94, 2.27, 17.82], [-2.83, 1.52, 18.91], [-2.83, 5.28, 18.99], [-2.83, 2.26, 21.06], [-2.83, 4.54, 21.15], [-0.94, 5.29, 22.23], [-0.94, 1.65, 22.71], [-2.83, 4.39, 24.55], [-2.83, 0.75, 25.03], [-0.94, 1.51, 26.12], [-0.94, 3.78, 26.2], [-0.94, 0.76, 28.27], [-0.94, 4.53, 28.35], [-2.81, 3.72, 29.34], [-2.79, 1.27, 29.82], [-1.63, 4.67, 31.52], [-0.82, 2.67, 33.03], [-3.0, 2.98, 33.41], [-2.95, 0.53, 33.88], [-6.6, 2.34, 6.55], [-6.59, 4.45, 7.22], [-4.71, 5.47, 7.64], [-4.71, 1.81, 8.19], [-6.6, 4.44, 10.17], [-6.6, 0.79, 10.63], [-4.71, 1.51, 11.7], [-4.71, 3.78, 11.79], [-4.71, 0.76, 13.85], [-4.71, 4.53, 13.94], [-6.6, 3.77, 15.02], [-6.6, 1.37, 15.51], [-4.71, 4.67, 17.34], [-4.71, 2.27, 17.82], [-6.6, 1.52, 18.91], [-6.6, 5.28, 18.99], [-6.6, 2.26, 21.06], [-6.6, 4.54, 21.15], [-4.71, 5.29, 22.23], [-4.71, 1.65, 22.71], [-6.6, 4.39, 24.55], [-6.6, 0.75, 25.03], [-4.71, 1.51, 26.12], [-4.71, 3.78, 26.2], [-4.71, 0.76, 28.27], [-4.71, 4.53, 28.35], [-6.6, 3.85, 29.41], [-6.52, 1.53, 30.01], [-4.42, 4.87, 32.54], [-4.91, 2.27, 32.03], [-6.41, 1.59, 33.54], [-7.15, 5.35, 33.63], [-3.06, 0.43, 47.21], [-1.6, 1.94, 46.95], [-1.01, 0.43, 45.38], [-3.17, 0.43, 45.08], [-2.65, 1.94, 43.46], [-1.05, 0.43, 43.17], [-0.53, 1.94, 41.59], [-2.69, 1.94, 41.27], [-2.19, 0.43, 39.71], [-0.57, 1.94, 39.38], [-3.85, 1.93, 37.82], [-2.23, 0.41, 37.48], [-1.72, 1.94, 36.04], [-0.12, 3.47, 35.42], [-6.83, 4.96, 47.21], [-5.36, 0.43, 46.95], [-4.78, 4.96, 45.38], [-6.94, 4.96, 45.08], [-6.42, 0.43, 43.46], [-4.82, 4.96, 43.17], [-4.3, 0.43, 41.59], [-6.46, 0.43, 41.27], [-5.95, 4.96, 39.7], [-4.35, 0.42, 39.37], [-0.07, 0.42, 37.82], [-5.99, 4.96, 37.43], [-5.51, 0.44, 35.99], [-3.91, 1.92, 35.61], [-3.06, 3.45, 47.21], [-1.6, 4.96, 46.95], [-1.01, 3.45, 45.38], [-3.17, 3.45, 45.08], [-2.65, 4.96, 43.46], [-1.05, 3.45, 43.17], [-0.53, 4.96, 41.59], [-2.69, 4.96, 41.27], [-2.19, 3.45, 39.71], [-0.57, 4.96, 39.37], [-3.85, 4.95, 37.8], [-2.21, 3.44, 37.46], [-1.74, 4.93, 36.02], [-0.14, 0.47, 35.6], [-6.83, 1.94, 47.21], [-5.36, 3.45, 46.95], [-4.78, 1.94, 45.38], [-6.94, 1.94, 45.08], [-6.42, 3.45, 43.46], [-4.82, 1.94, 43.17], [-4.3, 3.45, 41.59], [-6.46, 3.45, 41.27], [-5.96, 1.94, 39.71], [-4.35, 3.45, 39.37], [-0.06, 3.46, 37.8], [-6.01, 1.96, 37.45], [-5.52, 3.45, 35.94], [-3.83, 4.93, 35.51]], "relaxed_positions_A": [[-2.83, 2.34, 6.55], [-2.82, 4.45, 7.22], [-0.94, 5.47, 7.64], [-0.94, 1.81, 8.19], [-2.83, 4.44, 10.17], [-2.83, 0.79, 10.63], [-0.94, 1.51, 11.7], [-0.94, 3.78, 11.79], [-0.94, 0.76, 13.85], [-0.94, 4.53, 13.94], [-2.83, 3.77, 15.02], [-2.83, 1.37, 15.51], [-0.94, 4.67, 17.34], [-0.94, 2.27, 17.82], [-2.83, 1.52, 18.91], [-2.83, 5.28, 18.99], [-2.83, 2.26, 21.06], [-2.83, 4.54, 21.15], [-0.94, 5.29, 22.23], [-0.94, 1.65, 22.71], [-2.83, 4.39, 24.55], [-2.83, 0.75, 25.03], [-0.94, 1.51, 26.12], [-0.94, 3.78, 26.2], [-0.94, 0.76, 28.27], [-0.94, 4.53, 28.35], [-2.82, 3.73, 29.42], [-2.87, 1.3, 30.01], [-1.51, 4.38, 31.56], [0.4, 2.34, 34.01], [-1.72, 2.52, 33.39], [-3.03, 0.72, 34.1], [-6.6, 2.34, 6.55], [-6.59, 4.45, 7.22], [-4.71, 5.47, 7.64], [-4.71, 1.81, 8.19], [-6.6, 4.44, 10.17], [-6.6, 0.79, 10.63], [-4.71, 1.51, 11.7], [-4.71, 3.78, 11.79], [-4.71, 0.76, 13.85], [-4.71, 4.53, 13.94], [-6.6, 3.77, 15.02], [-6.6, 1.37, 15.51], [-4.71, 4.67, 17.34], [-4.71, 2.27, 17.82], [-6.6, 1.52, 18.91], [-6.6, 5.28, 18.99], [-6.6, 2.26, 21.06], [-6.6, 4.54, 21.15], [-4.71, 5.29, 22.23], [-4.71, 1.65, 22.71], [-6.6, 4.39, 24.55], [-6.6, 0.75, 25.03], [-4.71, 1.51, 26.12], [-4.71, 3.78, 26.2], [-4.71, 0.76, 28.27], [-4.71, 4.53, 28.35], [-6.6, 3.8, 29.41], [-6.65, 1.43, 29.89], [-3.93, 3.87, 33.08], [-4.85, 1.86, 31.78], [-5.1, 0.17, 33.31], [-7.12, 5.37, 33.98], [-2.92, 0.79, 47.55], [-1.46, 2.3, 47.3], [-0.88, 0.78, 45.73], [-3.04, 0.79, 45.42], [-2.51, 2.3, 43.81], [-0.92, 0.79, 43.51], [-0.39, 2.3, 41.94], [-2.56, 2.3, 41.61], [-2.04, 0.79, 40.04], [-0.43, 2.3, 39.72], [-3.69, 2.3, 38.13], [-2.07, 0.78, 37.81], [-1.59, 2.3, 36.36], [0.06, 3.83, 35.87], [-6.69, 5.32, 47.55], [-5.23, 0.78, 47.3], [-4.64, 5.32, 45.73], [-6.8, 5.32, 45.42], [-6.28, 0.79, 43.81], [-4.68, 5.32, 43.51], [-4.16, 0.79, 41.94], [-6.33, 0.79, 41.61], [-5.81, 5.32, 40.04], [-4.2, 0.79, 39.72], [0.08, 0.79, 38.14], [-5.84, 5.32, 37.8], [-5.34, 0.8, 36.33], [-3.7, 2.31, 35.9], [-2.92, 3.81, 47.55], [-1.46, 5.32, 47.3], [-0.88, 3.81, 45.73], [-3.04, 3.81, 45.42], [-2.51, 5.32, 43.81], [-0.92, 3.81, 43.51], [-0.39, 5.32, 41.94], [-2.56, 5.32, 41.61], [-2.04, 3.81, 40.04], [-0.43, 5.32, 39.72], [-3.68, 5.32, 38.13], [-2.06, 3.81, 37.81], [-1.57, 5.3, 36.35], [0.05, 0.8, 35.87], [-6.69, 2.3, 47.55], [-5.23, 3.81, 47.3], [-4.64, 2.3, 45.73], [-6.8, 2.3, 45.42], [-6.28, 3.81, 43.81], [-4.68, 2.3, 43.51], [-4.16, 3.81, 41.94], [-6.33, 3.81, 41.61], [-5.81, 2.3, 40.04], [-4.2, 3.81, 39.72], [0.08, 3.81, 38.15], [-5.84, 2.3, 37.8], [-5.35, 3.81, 36.32], [-3.69, 5.31, 35.92]], "largest_force_eV_per_A": 0.022}, "notes_on_the_results": {"known_limit": "The crystals have begun to react or mix, which the values include, where atoms have lost at least half of their shortest bonds to their own crystal and are bonded to the other: 1 S of CuSbS₂ (from Cu to Ta), 1 Sb of CuSbS₂ (from S to Ta) and 1 S of CuSbS₂ (from Sb to Ta). Against measurements of liquid metals on crystals with a gap, this method's works of separation did worse than predicting no change. They are those of ideal, clean faces, and can be many times the measured ones, above all on diamond, SiC and nitrides. Where a line on other endings gives only their values, their warnings weren't printed. Such an ending may have a field, charge in its bands, next to no gap or rearranged atoms, as about half of those in a test of junctions did.", "warnings": ["The interface has rearranged, moving an atom of S in CuSbS₂ by 2.2 Å. The work includes that, and another search could end elsewhere."]}, "run_times": ["structure search with the learned potential PET-MAD and D3 (120 atoms): 183 s on 16 vCPUs (AMD EPYC).", "r²SCAN+rVV10 potentials and edges of a bulk crystal in our DFT code (16 atoms): 7 s on 16 vCPUs (AMD EPYC).", "HSE06 band edges of a bulk crystal in our DFT code (16 atoms): 11 s on 16 vCPUs (AMD EPYC).", "r²SCAN+rVV10 relaxation of a slab in our DFT code, 5 runs (56 to 120 atoms): 56 to 899 s each on 16 vCPUs (AMD EPYC, Intel Xeon).", "r²SCAN+rVV10 single point of a slab in our DFT code, 5 runs (56 to 120 atoms): 37 to 665 s each on 16 vCPUs (AMD EPYC, Intel Xeon)."]}